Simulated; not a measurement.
{"series": "Pairs of Ca on a site of Al with a defect on a site of Al in wurtzite AlN, at the charge -2", "what_changes": "the partner", "about": "These values are gathered from the members' own records, and the series may have further members that aren't given here. A pair of members is compared in the methods that have both. The methods disagree on it if two put it in opposite orders, each by more than any stated margin, and it's otherwise too close to tell if one is within that margin. Signs are counted likewise. A percentage is null where the mean size is within the margin. Agreement between methods doesn't show that they're right.", "quantities": [{"quantity": "the relaxation volume with the Fermi level tied to the valence band's edge, in Å³", "methods_and_checks": ["Plane-wave PAW DFT, from supercells' stresses, with each method on its own lattice. Against measurements, and as a share of their mean size, HSE06 missed the volumes of 12 dopants in Si, Ge, GaAs and diamond by 20% on average, the pressure shifts of 16 levels in Si, Ge, GaAs and InP by 19%, and the traceless dipoles of 6 defects in Si and diamond by 26%, with every clear sign right. Most of those levels' shifts are largely the band's own. No other host was checked, and so no oxide or nitride."], "members": [{"member": "Be on a site of Al", "note": "In the search this pair lay above its separated parts at every Fermi level, so it isn't bound, and would last only while they can't move.", "HSE06": 8.9, "DD-r²SCAN": 9.0, "r²SCAN": 8.7}, {"member": "Ge on a site of Al", "note": "In the search this pair lay above its separated parts at every Fermi level, so it isn't bound, and would last only while they can't move.", "HSE06": 21.9, "DD-r²SCAN": 21.8, "r²SCAN": 22.0}, {"member": "Li on a site of Al", "HSE06": 15.3, "DD-r²SCAN": 15.2, "r²SCAN": 14.9}], "agreement": {"margin": 0.7, "all methods": {"on_each_member's_sign": {"agree": 3, "disagree": 0}, "on_each_pair's_order": {"agree": 3, "disagree": 0}}, "DD-r²SCAN against HSE06": {"on_each_member's_sign": {"agree": 3, "disagree": 0}, "on_each_pair's_order": {"agree": 3, "disagree": 0}, "mean_difference": -0.0333, "mean_absolute_difference_as_percent_of_the_mean_size": 0.7, "mean_absolute_difference_in_changes_between_members_as_percent_of_their_mean_size": 1.5}, "r²SCAN against HSE06": {"on_each_member's_sign": {"agree": 3, "disagree": 0}, "on_each_pair's_order": {"agree": 3, "disagree": 0}, "mean_difference": -0.167, "mean_absolute_difference_as_percent_of_the_mean_size": 1.5, "mean_absolute_difference_in_changes_between_members_as_percent_of_their_mean_size": 3.8}}}]}